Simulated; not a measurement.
{"material": "P6₃/mmc WSe₂(0001) on I-42d CuBS₂(110)", "family": "junctions of semiconductors and insulators", "design": {"substrate": "CuBS2", "film": "WSe2", "fit": 1}, "method": "One abrupt interface between two stoichiometric slabs in vacuum, at 0 K, with the film strained to the substrate. Indices are on the axes of each space group's standard setting. Each crystal was relaxed beforehand in r²SCAN+rVV10 in VASP. The learned potential PET-MAD ranked its faces and endings, and with D3 chose the arrangement, and but for magnetic metals and some other magnets set the film's thinning and inner displacements and each slab's far face, which DFT holds as they are. r²SCAN+rVV10 in our DFT code (PAW, 480 eV, dipole correction) relaxed up to 6 Å on each side of the interface, and the same atoms of each slab alone, for up to three pairs of endings. The values are those of the pair with the highest work of separation less the cost of its two cuts, which is the potential's less what the bare slabs gain in DFT. Band edges are those of the unstrained bulk crystals in HSE06, plus any spin–orbit shift from r²SCAN in VASP, lined up by the atoms' potentials in each slab's middle, and followed to the interface along any field there.", "check_against_measurements": {"summary": "The valence offsets were compared with published measurements on 103 pairs, whatever face was measured, and the conduction offsets on 40, many of them derived from measured gaps. They were 0.91 and 0.93 eV off (root mean square). Half of the valence offsets were within 0.38 eV, but 19 missed by over 1 eV, and the worst by 3.9 eV. Sorted afterwards, those with a face that is said to be made neutral by a partly filled plane, or with a warning of a field, did no better than predicting no change, and those with a gap of over 6 eV were about 1.2 eV off. The work and the dipole are unchecked. About a fifth of the library was added after this comparison: most of its magnets, ordered alloys and semimetals, every crystal of over 24 atoms, and those with Pr, Nd or a noble gas.", "properties": {"valence offset": {"bar": "missed, with a mean error in a change of 0.92 eV, against a bar of 0.35 and 1.76 for predicting no change", "least_change_taken_as_resolved": "0.95 eV"}, "conduction offset": {"bar": "missed, with a mean error in a change of 0.70 eV, against a bar of 0.35 and 1.42 for predicting no change", "least_change_taken_as_resolved": "0.95 eV"}}}, "known_limit": "Our DFT code often warns that a k-mesh, which is shifted off Γ, lacks the crystal's symmetry. For 107 bulk crystals with that warning, the HSE06 gaps were within 0.1 eV of VASP's. Its effect on the slabs is untested.", "warnings": ["Nothing tests how far the two crystals would react in time, or whether this interface could be grown. Other faces, endings or oxygen contents can give very different values."], "substrate": {"formula": "CuBS2", "space_group": "I-42d", "lattice_lengths_A": [4.974, 4.974, 9.012], "face": "(110)", "cells_in_the_ending": 1, "outer_planes_before_relaxing": "CuBS, S at 0.4 Å, CuBS at 1.9 Å, S at 2.1 Å", "on_the_relaxed_bare_face": "each element's outermost atom lies at a depth of 0.0 Å for S, 0.8 Å for Cu and 1.0 Å for B", "hse06_gap_eV": 2.74, "r2scan_rvv10_gap_without_spin_orbit_coupling_eV": 1.91, "spin_orbit_coupling_included": true, "bare_ionisation_energy_eV": 6.03, "bare_electron_affinity_eV": 3.29}, "film": {"formula": "WSe2", "space_group": "P6_3/mmc", "lattice_lengths_A": [3.299, 3.299, 13.083], "face": "(0001)", "cells_in_the_ending": 1, "outer_planes_before_relaxing": "Se, W at 1.7 Å", "on_the_relaxed_bare_face": "each element's outermost atom lies at a depth of 0.0 Å for Se and 1.7 Å for W", "note": "The lattice lengths are the unstrained crystal's, and the bare levels the strained film's.", "hse06_gap_eV": 1.42, "r2scan_rvv10_gap_without_spin_orbit_coupling_eV": 1.12, "spin_orbit_coupling_included": true, "bare_ionisation_energy_eV": 5.01, "bare_electron_affinity_eV": 3.6}, "fit": "7 cells of WSe₂(0001) on 2 of CuBS₂(110), with [1-100] along [1-11], in 63.4 Å² and 172 atoms; the film is strained by +0.1% and −4.0% in the plane and +1.4% along its normal", "values": {"valence_offset_eV": 1.06, "conduction_offset_eV": -0.26, "work_of_separation_J_per_m2": 0.28, "shortest_distance_across_A": 3.32, "interface_dipole_eV": 0.05, "alignment": "straddling (type I), with the lower conduction edge in WSe₂ and the higher valence edge in WSe₂"}, "standard_errors": {}, "definitions": {"valence_offset_eV": "The film's valence edge less the substrate's.", "conduction_offset_eV": "The film's conduction edge less the substrate's.", "work_of_separation_J_per_m2": "The energy to part the interface into two relaxed slabs, with the film still strained.", "shortest_distance_across_A": "The shortest distance between an atom of the substrate and one of the film.", "interface_dipole_eV": "How far joining raises the film's levels against the substrate's, from where a common vacuum level puts them."}, "search": ["the learned potential PET-MAD, with D3's dispersion, relaxed 32 placings, and has a work of separation of 0.33 J/m² for this one", "CuBS₂ ends, before relaxing and in one cell of its face, in CuBS, S at 0.4 Å, CuBS at 1.9 Å, S at 2.1 Å", "WSe₂ ends, before relaxing and in one cell of its face, in Se, W at 1.7 Å"], "other_endings": [], "bonding": "shortest distance across 3.32 Å (Se–S, the film's atom first); contacts within 1.17 times their covalent radii and 0.7 Å of both atoms' shortest: none", "structure": {"cell_A": [[5.716, 0.0, 0.0], [-2.775, 11.091, 0.0], [0.0, 0.0, 60.48]], "symbols": "S Cu B S S Cu B S S Cu B S S Cu B S S Cu B S S Cu B S S Cu B S S Cu B S S Cu B S S Cu B S S Cu B S S Cu B S S Cu B S S Cu B S S Cu B S S Cu B S S Cu B S S Cu B S S Cu B S S Cu B S S Cu B S S Cu B S Se W Se Se W Se Se W Se Se W Se Se W Se Se W Se Se W Se Se W Se Se W Se Se W Se Se W Se Se W Se Se W Se Se W Se Se W Se Se W Se Se W Se Se W Se Se W Se Se W Se Se W Se Se W Se Se W Se Se W Se Se W Se Se W Se Se W Se Se W Se", "substrate_atoms": 88, "positions_from_the_learned_potential_A": [[1.77, 0.6, 7.79], [2.41, 2.56, 8.58], [-2.36, 11.0, 8.72], [4.42, 3.59, 8.41], [4.9, 0.78, 9.81], [2.65, 0.03, 9.81], [-0.67, 2.72, 10.01], [1.16, 3.33, 10.23], [4.03, 3.3, 11.59], [2.94, 11.07, 11.79], [2.17, 2.78, 11.78], [2.09, 0.84, 11.94], [1.39, 3.61, 13.35], [-0.69, 2.77, 13.53], [2.86, -0.0, 13.53], [4.71, 0.55, 13.72], [1.86, 0.55, 15.1], [2.16, 2.77, 15.29], [0.0, 0.0, 15.29], [4.25, 3.61, 15.48], [4.94, 0.84, 16.86], [2.86, 0.0, 17.05], [-0.69, 2.77, 17.05], [1.16, 3.32, 17.24], [4.02, 3.32, 18.62], [0.0, 0.0, 18.81], [2.16, 2.77, 18.81], [2.08, 0.84, 18.99], [1.39, 3.61, 20.38], [-0.69, 2.77, 20.57], [2.86, -0.0, 20.57], [4.71, 0.55, 20.75], [1.85, 0.54, 22.15], [2.18, 2.77, 22.32], [2.93, 11.09, 22.31], [4.26, 3.61, 22.51], [4.94, 0.84, 23.87], [1.39, 5.75, 24.26], [-0.65, 2.77, 24.08], [1.19, 3.4, 24.28], [4.06, 3.16, 25.69], [-2.56, 10.89, 25.56], [2.33, 2.4, 25.35], [2.0, 0.91, 26.26], [0.38, 6.14, 7.79], [1.02, 8.1, 8.58], [-0.97, 5.46, 8.72], [3.03, 9.14, 8.41], [3.51, 6.33, 9.81], [1.27, 5.57, 9.81], [-2.05, 8.27, 10.01], [-0.23, 8.87, 10.23], [2.64, 8.84, 11.59], [4.33, 5.52, 11.79], [0.78, 8.32, 11.78], [0.7, 6.39, 11.94], [0.0, 9.16, 13.35], [-2.08, 8.32, 13.53], [1.47, 5.55, 13.53], [3.33, 6.09, 13.72], [0.47, 6.09, 15.1], [0.78, 8.32, 15.29], [-1.39, 5.55, 15.29], [2.86, 9.16, 15.48], [3.56, 6.39, 16.86], [1.47, 5.55, 17.05], [-2.08, 8.32, 17.05], [-0.23, 8.86, 17.24], [2.63, 8.86, 18.62], [-1.39, 5.55, 18.81], [0.78, 8.32, 18.81], [0.7, 6.39, 18.99], [0.0, 9.16, 20.38], [-2.08, 8.32, 20.57], [1.47, 5.55, 20.57], [3.33, 6.09, 20.75], [0.46, 6.09, 22.16], [0.79, 8.32, 22.32], [4.32, 5.54, 22.31], [2.87, 9.16, 22.51], [3.54, 6.39, 23.86], [2.78, 0.2, 24.25], [-2.04, 8.31, 24.08], [-0.2, 8.94, 24.29], [2.68, 8.69, 25.69], [-1.17, 5.35, 25.55], [0.95, 7.94, 25.36], [0.59, 6.45, 26.27], [1.06, 1.15, 52.69], [-0.76, 10.66, 51.0], [1.06, 1.15, 49.32], [-0.77, 10.66, 45.99], [1.05, 1.16, 44.3], [-0.77, 10.66, 42.61], [1.06, 1.16, 39.36], [-0.77, 10.66, 37.67], [1.06, 1.16, 35.98], [-0.71, 10.66, 32.64], [1.11, 1.15, 30.95], [-0.71, 10.64, 29.28], [1.09, 4.32, 52.69], [2.04, 2.73, 51.0], [1.08, 4.32, 49.32], [2.02, 2.74, 45.99], [1.07, 4.33, 44.3], [2.02, 2.74, 42.61], [1.08, 4.33, 39.36], [2.03, 2.74, 37.67], [1.08, 4.33, 35.98], [2.09, 2.73, 32.63], [1.14, 4.32, 30.96], [2.09, 2.74, 29.26], [3.93, 2.74, 52.69], [4.88, 1.15, 51.0], [3.93, 2.74, 49.32], [4.87, 1.16, 45.99], [3.92, 2.74, 44.3], [4.87, 1.16, 42.61], [3.93, 2.74, 39.36], [4.88, 1.15, 37.67], [3.93, 2.74, 35.98], [4.94, 1.15, 32.63], [3.98, 2.74, 30.95], [4.93, 1.14, 29.25], [1.11, 7.49, 52.69], [2.06, 5.9, 51.0], [1.1, 7.49, 49.32], [2.05, 5.91, 45.99], [1.09, 7.5, 44.3], [2.05, 5.91, 42.61], [1.1, 7.5, 39.36], [2.06, 5.91, 37.67], [1.1, 7.49, 35.98], [2.11, 5.9, 32.65], [1.16, 7.49, 30.96], [2.13, 5.9, 29.28], [3.96, 5.9, 52.69], [-0.81, 4.32, 51.0], [3.95, 5.9, 49.32], [-0.82, 4.32, 45.99], [3.94, 5.91, 44.3], [-0.82, 4.33, 42.61], [3.95, 5.91, 39.36], [-0.81, 4.32, 37.67], [3.95, 5.91, 35.98], [-0.75, 4.31, 32.64], [4.01, 5.9, 30.97], [-0.75, 4.32, 29.27], [1.13, 10.66, 52.69], [2.08, 9.07, 51.0], [1.13, 10.66, 49.32], [2.07, 9.08, 45.99], [1.12, 10.67, 44.3], [2.07, 9.08, 42.61], [1.13, 10.66, 39.36], [2.08, 9.08, 37.67], [1.13, 10.66, 35.98], [2.13, 9.07, 32.65], [1.18, 10.66, 30.96], [2.13, 9.07, 29.27], [-1.74, 9.07, 52.69], [-0.79, 7.49, 51.0], [-1.74, 9.07, 49.32], [-0.8, 7.49, 45.99], [-1.75, 9.08, 44.3], [-0.8, 7.49, 42.61], [-1.74, 9.08, 39.36], [-0.79, 7.49, 37.67], [-1.74, 9.08, 35.98], [-0.73, 7.48, 32.65], [-1.7, 9.07, 30.97], [-0.74, 7.49, 29.28]], "relaxed_positions_A": [[1.77, 0.6, 7.79], [2.41, 2.56, 8.58], [-2.36, 11.0, 8.72], [4.42, 3.59, 8.41], [4.9, 0.78, 9.81], [2.65, 0.03, 9.81], [-0.67, 2.72, 10.01], [1.16, 3.33, 10.23], [4.03, 3.3, 11.59], [2.94, 11.07, 11.79], [2.17, 2.78, 11.78], [2.09, 0.84, 11.94], [1.39, 3.61, 13.35], [-0.69, 2.77, 13.53], [2.86, 0.0, 13.53], [4.71, 0.55, 13.72], [1.86, 0.55, 15.1], [2.16, 2.77, 15.29], [0.0, 0.0, 15.29], [4.25, 3.61, 15.48], [4.94, 0.84, 16.86], [2.86, 0.0, 17.05], [-0.69, 2.77, 17.05], [1.16, 3.32, 17.24], [4.02, 3.32, 18.62], [0.0, 0.0, 18.81], [2.16, 2.77, 18.81], [2.08, 0.84, 18.99], [1.39, 3.61, 20.38], [-0.69, 2.77, 20.57], [2.86, 0.0, 20.57], [4.71, 0.55, 20.75], [1.86, 0.54, 22.16], [2.17, 2.78, 22.32], [2.93, 11.08, 22.32], [4.26, 3.6, 22.5], [4.94, 0.84, 23.88], [1.39, 5.74, 24.3], [-0.65, 2.77, 24.08], [1.19, 3.4, 24.27], [4.07, 3.15, 25.68], [-2.56, 10.9, 25.59], [2.34, 2.38, 25.34], [2.0, 0.91, 26.28], [0.38, 6.14, 7.79], [1.02, 8.1, 8.58], [-0.97, 5.46, 8.72], [3.03, 9.14, 8.41], [3.51, 6.33, 9.81], [1.27, 5.57, 9.81], [-2.05, 8.27, 10.01], [-0.23, 8.87, 10.23], [2.64, 8.84, 11.59], [4.33, 5.52, 11.79], [0.78, 8.32, 11.78], [0.7, 6.39, 11.94], [0.0, 9.16, 13.35], [-2.08, 8.32, 13.53], [1.47, 5.55, 13.53], [3.33, 6.09, 13.72], [0.47, 6.09, 15.1], [0.78, 8.32, 15.29], [-1.39, 5.55, 15.29], [2.86, 9.16, 15.48], [3.56, 6.39, 16.86], [1.47, 5.55, 17.05], [-2.08, 8.32, 17.05], [-0.23, 8.86, 17.24], [2.63, 8.86, 18.62], [-1.39, 5.55, 18.81], [0.78, 8.32, 18.81], [0.7, 6.39, 18.99], [0.0, 9.16, 20.38], [-2.08, 8.32, 20.57], [1.47, 5.55, 20.57], [3.33, 6.09, 20.75], [0.47, 6.09, 22.16], [0.79, 8.32, 22.32], [4.32, 5.53, 22.31], [2.87, 9.15, 22.5], [3.55, 6.38, 23.87], [2.78, 0.19, 24.29], [-2.03, 8.32, 24.08], [-0.2, 8.94, 24.27], [2.69, 8.69, 25.68], [-1.19, 5.36, 25.58], [0.96, 7.92, 25.35], [0.59, 6.45, 26.29], [1.12, 1.17, 52.62], [-0.71, 10.67, 50.93], [1.11, 1.17, 49.25], [-0.72, 10.68, 45.92], [1.1, 1.18, 44.23], [-0.72, 10.68, 42.54], [1.11, 1.17, 39.29], [-0.71, 10.68, 37.6], [1.11, 1.17, 35.91], [-0.71, 10.65, 32.67], [1.11, 1.14, 30.96], [-0.71, 10.63, 29.3], [1.14, 4.34, 52.62], [2.09, 2.75, 50.93], [1.14, 4.34, 49.25], [2.08, 2.76, 45.92], [1.12, 4.34, 44.23], [2.08, 2.76, 42.54], [1.13, 4.34, 39.29], [2.09, 2.76, 37.6], [1.13, 4.34, 35.91], [2.09, 2.72, 32.66], [1.14, 4.31, 30.98], [2.09, 2.74, 29.28], [3.99, 2.75, 52.62], [4.94, 1.17, 50.93], [3.98, 2.75, 49.25], [4.93, 1.17, 45.92], [3.97, 2.76, 44.23], [4.93, 1.17, 42.54], [3.98, 2.76, 39.29], [4.93, 1.17, 37.6], [3.98, 2.76, 35.91], [4.94, 1.14, 32.66], [3.98, 2.73, 30.97], [4.93, 1.14, 29.27], [1.16, 7.51, 52.62], [2.12, 5.92, 50.93], [1.16, 7.51, 49.25], [2.1, 5.93, 45.92], [1.15, 7.51, 44.23], [2.1, 5.93, 42.54], [1.16, 7.51, 39.29], [2.11, 5.92, 37.6], [1.16, 7.51, 35.91], [2.11, 5.89, 32.68], [1.16, 7.48, 30.99], [2.13, 5.89, 29.31], [4.01, 5.92, 52.62], [-0.75, 4.33, 50.93], [4.01, 5.92, 49.25], [-0.77, 4.34, 45.92], [3.99, 5.93, 44.23], [-0.77, 4.34, 42.54], [4.0, 5.93, 39.29], [-0.76, 4.34, 37.6], [4.0, 5.93, 35.91], [-0.75, 4.3, 32.67], [4.01, 5.9, 30.99], [-0.75, 4.32, 29.29], [1.19, 10.67, 52.62], [2.14, 9.09, 50.93], [1.18, 10.67, 49.25], [2.13, 9.1, 45.92], [1.17, 10.68, 44.23], [2.13, 9.1, 42.54], [1.18, 10.68, 39.29], [2.14, 9.09, 37.6], [1.18, 10.68, 35.91], [2.13, 9.07, 32.68], [1.18, 10.65, 30.98], [2.13, 9.06, 29.29], [-1.68, 9.09, 52.62], [-0.73, 7.5, 50.93], [-1.69, 9.09, 49.25], [-0.74, 7.51, 45.92], [-1.7, 9.1, 44.23], [-0.74, 7.51, 42.54], [-1.69, 9.1, 39.29], [-0.73, 7.51, 37.6], [-1.69, 9.1, 35.91], [-0.73, 7.48, 32.68], [-1.7, 9.06, 30.99], [-0.74, 7.48, 29.3]], "largest_force_eV_per_A": 0.018}, "run_times": ["structure search with the learned potential PET-MAD and D3 (172 atoms): 302 s on 16 vCPUs (AMD EPYC).", "r²SCAN+rVV10 potentials and edges of a bulk crystal in our DFT code, 2 runs (6 to 8 atoms): 5 to 6 s each on 16 vCPUs (AMD EPYC).", "HSE06 band edges of a bulk crystal in our DFT code, 2 runs (6 to 8 atoms): 9 to 15 s each on 16 vCPUs (AMD EPYC).", "r²SCAN+rVV10 relaxation of a slab in our DFT code, 3 runs (84 to 172 atoms): 121 to 783 s each on 16 vCPUs (Intel Xeon).", "r²SCAN+rVV10 single point of a slab in our DFT code, 3 runs (84 to 172 atoms): 30 to 648 s each on 16 vCPUs (AMD EPYC, Intel Xeon)."]}